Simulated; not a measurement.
{"formula": "GeSbSe", "space_group": "Pnna", "property": "band gap", "method": {"name": "HSE06, without phonons or spin–orbit coupling, but for the values that name the coupling", "program": "dft", "known_error": "In our tests on 150 semiconductors to which it gave 1 to 4 eV, HSE06 missed the measured gap by 0.3 eV on average, and was up to about 1 eV too narrow in ionic ones."}, "notes": ["HSE06's band edges were sought on its k-mesh, at points where the ground state's bands lie at or near their edges, and where its own levels pointed to a narrower gap. So a place that symmetry doesn't fix is usually taken from those bands, and is only rough.", "The change that spin–orbit coupling makes to the gap is from HSE06 made self-consistent with it.", "In our tests on 16 gaps under 4 eV, HSE06 with the coupling was 0.2 eV narrower than measured on average, and it can be 1 eV narrower in an ionic crystal.", "Coordinates of k are in the reciprocal axes of the conventional cell."], "structure": {"cell": {"a": 5.364, "b": 10.746, "c": 12.353}, "sites": [["Ge", "4c", 0.25, 0, 0.2419], ["Ge", "4d", 0.68, 0.25, 0.25], ["Sb", "8e", 0.0741, 0.5995, 0.8819], ["Se", "8e", 0.075, 0.6464, 0.3803]], "relaxed_in": "r²SCAN+rVV10", "starting_structure": "a guess, made by putting other elements into another crystal's structure, and relaxing or resizing it with learned potentials"}, "values": {"band_gap_eV": 1.71, "gap_type": "indirect", "valence_top_at": "near k = (0.28, 0, 0)", "conduction_bottom_at": "near k = (0.25, 0.4, 0.5)", "least_direct_gap_eV": 1.75, "least_direct_gap_at": "near k = (0.23, 0.42, 0.5)", "band_gap_with_spin_orbit_eV": 1.65, "least_direct_gap_with_spin_orbit_eV": 1.72}, "ground_state": {"method": "r²SCAN+rVV10", "program": "dft", "energy_above_hull_meV_per_atom": 14, "band_gap_eV": 1.35, "band_gap_with_spin_orbit_eV": 1.33, "magnetic_order": "none"}, "run_times": {"this_property": ["HSE06 single point with band energies (24 atoms, 20 k-points, bands at 10 k-points): 78 s on 32 vCPUs (AMD EPYC).", "HSE06 single point with band energies (24 atoms, 6 k-points, bands at 3 k-points): 47 s on 16 vCPUs (AMD EPYC).", "HSE06+SOC single point with band energies (24 atoms, 6 k-points, bands at 3 k-points): 2.8 min on 32 vCPUs (AMD EPYC).", "Together these used 2.4 vCPU-hours."]}}